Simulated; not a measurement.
{"property": "local vibrational modes of a defect", "host": "wurtzite GaN", "formula": "GaN", "defect": "Mn on a site of Ga paired with an interstitial Be", "symbol": "Mn_Ga–Be_i", "charge": "+1", "space_group_of_the_host": "P6_3mc", "series": ["Local modes of an interstitial Be paired with another defect, in wurtzite GaN", "Local modes of Mn_Ga–Be_i in wurtzite GaN, by charge", "Local modes of Mn_Ga–Be_i(+1) across hosts"], "method": "Every value is calculated by DFT, and not measured, in the plane-wave PAW program VASP 6.6.1, and is in the meta-GGA r²SCAN unless it's under another method's name. The cell has 72 sites, on the lattice of r²SCAN in our DFT code, with one mean-value k-point, a cutoff of 500 eV and the PAW files Be, Ga_d_GW, Mn_pv and N_GW_new. Its charge has a uniform background, and its forces no correction for that. Each run began with a rough one in PBEsol, from neutral atoms, whose mismatch in charge can set off a BRMIX warning there. The form and spin that it starts from were the lowest at this charge in HSE06, in a search of many sites, shapes and spins in our DFT code, on an earlier build, in which this charge is stable for some Fermi levels. That leaves out states whose carrier spreads into the host's bands. Such a search misses a lower form in about 4% of cases. r²SCAN relaxed that start, and moved the light atom (Be#1) by ±0.02 Å along three axes. The other force constants began as the perfect supercell's in r²SCAN, with guessed springs for new bonds. Those that a local mode needs were then calculated, by further moves along it, until at least 95% of it lay along calculated moves. That analysis is by our own code. To compare methods, the screened hybrid HSE06 and the GGAs PBEsol and RPBE were each set to relax the defect in that cell, and to move it there along the highest of those modes, up to three (only the highest of a degenerate set), allowing for a small change in their shape. All keep that one lattice. Each method's own would change its values. There is no dispersion term, spin–orbit coupling, temperature or zero-point expansion of the lattice.", "lab_check": "For modes of heavier atoms, r²SCAN passed a check against 45 measured lines in semiconductors, with none in an oxide. It found no mode for one. Its harmonic values of the rest were 2.0% off on average and 9% at worst, and its changes between defects in one host were 8% off, with the right sign in 269 of the 270 that were over 3%. HSE06 was about 2% off, and PBEsol and RPBE 3 to 4% too low. Over both H and heavier atoms, 45 isotope shifts were 4.6% off. Most of the measured lines were read in abstracts, reviews and tables, and no mode in a gap of the host's bands was among them.", "known_error": "In 95 defects in oxides, nitrides and other crystals with wide gaps, a cell of about twice this size changed local modes by 0.5% on average and 2.6% at most, but for one that relaxed otherwise. A 2×2×2 k-mesh changed those of about 120 defects by 0.2% on average and 3% at most. Harder PAW files at 950 eV changed 115 defects' modes by 0.5% on average and 7% at most. Moving every atom changed three defects' by at most 0.2%. A mode near a band's edge can count as local in one cell and not in another, and one can be missed if it's weakly localised, above all in a gap, or if it lies mostly on a displaced neighbour. Under 1,000 cm⁻¹ HSE06's values, which come from its forces, are now and then rough. ", "definitions": "A local mode here lies outside the perfect crystal's phonon bands (over 1% above their top, or in a gap and 2.5% clear of them), and has at least 30% of its kinetic energy on the light atoms and their neighbours. The defect's other atoms may have modes of their own, which are given apart, and only where they were calculated and lie over 2% above the bands. The point group is that of the atoms within about 3 Å of the defect, to 0.05 Å. Modes that it makes degenerate are given as one, at their mean, since the cell's shape and its k-points can split them, and can lower the point group too. Wavenumbers are harmonic unless they're called anharmonic, and are for each element's commonest isotope. Whether a mode shows in infrared absorption or Raman scattering isn't calculated. A light atom's force constants and own wavenumbers are with every other atom held, along its three principal axes, and aren't lines of a spectrum. Its quartiles are those of the wavenumbers among which its kinetic energy along that axis is shared once all atoms move. Inside the host's bands these are rough, since they rest mostly on the perfect crystal's force constants, and are no sharp lines. A small v is a vacancy.", "structure_in_r²SCAN": {"shape": "One Mn lies 0.33 Å from a 4-fold site of Ga, with 4 N at 1.97 to 2.17 Å and 1 Be at 2.28 Å. One Be lies between the sites, with 3 N at 1.66 to 1.73 Å, 3 Ga at 2.26 to 2.62 Å and 1 Mn at 2.28 Å. Those two atoms are 2.28 Å apart.", "point_group": "Cs", "atoms_Å": {"Be#1": "0.000 0.000 0.000", "N#2": "1.372 0.927 0.124", "N#3": "-0.120 -1.654 0.124", "N#4": "-1.489 0.858 0.156", "Ga#5": "-0.052 2.073 0.910", "Ga#6": "-1.823 -0.995 0.911", "Mn#7": "1.780 -1.032 0.976", "Ga#8": "1.557 0.966 -1.867", "N#9": "1.537 -0.893 2.944"}, "largest_force_left_eV/Å": 0.008}, "electrons_in_r²SCAN": {"net_spin_μB": 5, "moments_in_the_atoms'_spheres_μB": {"Mn#7": 4.25}, "least_gap_within_one_spin_at_the_k_point_eV": 2.44, "energies_of_other_net_spins_above_it_unrelaxed_eV": {"3 μB": 1.53, "7 μB": 3.54}}, "top_of_the_host's_phonon_bands_in_r²SCAN": "742 cm⁻¹, from the force constants of a perfect cell of 156 sites. Those lack the long-range field of the longest longitudinal optical waves, which may lie higher, or in a gap. Without that field a gap among the optical bands can also close, and a mode in it then isn't listed.", "local_modes": [{"r²SCAN_wavenumber_cm⁻¹": 865, "degeneracy": 1, "lies": "17% above the host's phonon bands", "shares_of_its_kinetic_energy": {"Be#1": 0.67, "N#2": 0.12, "N#3": 0.12}, "moves_for_a_longest_of_1": {"Be#1": "-0.51 -0.86 0.00", "N#2": "0.29 0.19 0.03", "N#3": "0.03 0.34 -0.03"}, "changes_of_bonds_with_those_moves": {"Be#1–N#2": 1.25, "Be#1–N#3": -1.23, "Be#1–Ga#5": 0.81, "Be#1–Ga#6": -0.82, "Be#1–Ga#8": 0.63}, "direction_of_Be#1's_move": "90° from the c axis", "by_method_cm⁻¹": {"r²SCAN": 865, "HSE06": 870, "PBEsol": 860, "RPBE": 875}, "methods'_range_as_%_of_their_mean": 1.7}, {"r²SCAN_wavenumber_cm⁻¹": 787, "degeneracy": 1, "lies": "6% above the host's phonon bands", "shares_of_its_kinetic_energy": {"Be#1": 0.47, "N#3": 0.14, "N#2": 0.13, "N#4": 0.02}, "moves_for_a_longest_of_1": {"Be#1": "0.86 -0.51 0.03", "N#2": "-0.41 -0.11 -0.03", "N#3": "-0.10 0.41 -0.03", "N#4": "-0.15 0.08 0.00", "N#9": "-0.01 0.03 0.06"}, "changes_of_bonds_with_those_moves": {"Be#1–N#2": -0.83, "Be#1–N#3": -0.85, "Be#1–N#4": 1.16, "Be#1–Ga#5": 0.51, "Be#1–Ga#6": 0.48, "Be#1–Mn#7": -0.97, "Be#1–Ga#8": -0.3}, "direction_of_Be#1's_move": "88° from the c axis", "by_method_cm⁻¹": {"r²SCAN": 787, "HSE06": 799, "PBEsol": 775, "RPBE": 788}, "methods'_range_as_%_of_their_mean": 3.0}, {"r²SCAN_wavenumber_cm⁻¹": 517, "degeneracy": 1, "lies": "in the gap between the host's phonon bands, from 342 to 538 cm⁻¹", "motion": "It's mostly a motion of other atoms, with under a tenth of its kinetic energy on Be#1.", "shares_of_its_kinetic_energy": {"N#3": 0.26, "N#2": 0.23, "N#4": 0.15, "N#9": 0.09, "Be#1": 0.06}, "moves_for_a_longest_of_1": {"Be#1": "-0.18 0.11 -0.57", "N#2": "0.09 -0.67 0.66", "N#3": "0.60 0.26 0.76", "N#4": "-0.18 0.17 -0.71", "Ga#5": "-0.01 0.06 0.02", "Ga#6": "-0.06 -0.04 0.02", "Mn#7": "-0.06 0.03 -0.11", "Ga#8": "-0.02 0.01 -0.07", "N#9": "0.13 -0.08 0.58"}, "changes_of_bonds_with_those_moves": {"Be#1–N#2": -0.12, "Be#1–N#3": -0.11, "Be#1–Ga#5": 0.2, "Be#1–Ga#6": 0.2, "Be#1–Mn#7": 0.32, "Be#1–Ga#8": -0.3}, "by_method_cm⁻¹": {"r²SCAN": 517, "HSE06": 517, "PBEsol": 490, "RPBE": 500}, "methods'_range_as_%_of_their_mean": 5.3}, {"r²SCAN_wavenumber_cm⁻¹": 494, "degeneracy": 1, "lies": "in the gap between the host's phonon bands, from 342 to 538 cm⁻¹", "motion": "It's mostly a motion of other atoms, with under a tenth of its kinetic energy on Be#1.", "shares_of_its_kinetic_energy": {"N#3": 0.3, "N#2": 0.3, "N#4": 0.24, "Be#1": 0.04}, "moves_for_a_longest_of_1": {"Be#1": "-0.22 -0.40 -0.07", "N#2": "-0.73 0.42 -0.52", "N#3": "0.74 -0.44 0.50", "N#4": "-0.41 -0.79 -0.01", "Ga#5": "0.07 0.06 0.05", "Ga#6": "0.00 0.09 -0.04", "Mn#7": "-0.04 -0.07 0.00", "Ga#8": "0.04 -0.03 0.04"}, "changes_of_bonds_with_those_moves": {"Be#1–Ga#5": 0.46, "Be#1–Ga#6": -0.38, "Be#1–Ga#8": 0.21}}, {"r²SCAN_wavenumber_cm⁻¹": 477, "degeneracy": 1, "lies": "in the gap between the host's phonon bands, from 342 to 538 cm⁻¹", "shares_of_its_kinetic_energy": {"Be#1": 0.5, "N#4": 0.17, "N#3": 0.07, "N#2": 0.05, "Ga#6": 0.04, "Ga#5": 0.04, "Ga#8": 0.02}, "moves_for_a_longest_of_1": {"Be#1": "-0.13 0.07 0.99", "N#2": "-0.06 -0.08 0.22", "N#3": "0.10 0.08 0.27", "N#4": "-0.26 0.13 0.38", "Ga#5": "0.00 -0.08 -0.05", "Ga#6": "0.07 0.04 -0.05", "Mn#7": "-0.05 0.03 -0.03", "Ga#8": "0.04 0.04 -0.05", "N#9": "0.01 -0.01 0.05"}, "changes_of_bonds_with_those_moves": {"Be#1–Ga#5": -0.56, "Be#1–Ga#6": -0.57, "Be#1–Mn#7": -0.36, "Be#1–Ga#8": 0.83}, "direction_of_Be#1's_move": "9° from the c axis", "isotopes_in_r²SCAN": [{"change": "¹⁵N in place of ¹⁴N at N#4", "wavenumber_cm⁻¹": 474, "shift_cm⁻¹": -2.9}]}, {"r²SCAN_wavenumber_cm⁻¹": 461, "degeneracy": 1, "lies": "in the gap between the host's phonon bands, from 342 to 538 cm⁻¹", "shares_of_its_kinetic_energy": {"N#2": 0.36, "N#3": 0.34, "Be#1": 0.11, "Ga#5": 0.05, "Ga#6": 0.05}, "moves_for_a_longest_of_1": {"Be#1": "0.35 0.59 -0.03", "N#2": "0.36 0.91 -0.19", "N#3": "0.58 0.76 0.18", "N#4": "0.07 0.10 0.00", "Ga#5": "0.02 -0.16 -0.05", "Ga#6": "-0.15 -0.06 0.05", "Mn#7": "-0.03 -0.05 0.00", "Ga#8": "-0.03 -0.04 0.07"}, "changes_of_bonds_with_those_moves": {"Be#1–N#2": 0.17, "Be#1–N#3": -0.17, "Be#1–Ga#5": -0.68, "Be#1–Ga#6": 0.71, "Be#1–Ga#8": -0.53}}, {"r²SCAN_wavenumber_cm⁻¹": 453, "degeneracy": 1, "lies": "in the gap between the host's phonon bands, from 342 to 538 cm⁻¹", "shares_of_its_kinetic_energy": {"N#4": 0.38, "Be#1": 0.2, "N#2": 0.13, "N#3": 0.12, "Mn#7": 0.06}, "moves_for_a_longest_of_1": {"Be#1": "-0.65 0.36 -0.52", "N#2": "-0.55 0.00 -0.22", "N#3": "-0.25 0.45 -0.21", "N#4": "-0.86 0.51 0.11", "Ga#5": "0.04 -0.06 -0.02", "Ga#6": "0.07 -0.01 -0.02", "Mn#7": "0.15 -0.08 0.09"}, "changes_of_bonds_with_those_moves": {"Be#1–N#4": 0.3, "Be#1–Ga#5": -0.2, "Be#1–Ga#6": -0.21, "Be#1–Mn#7": 1.09, "Be#1–Ga#8": -0.14}, "direction_of_Be#1's_move": "55° from the c axis", "isotopes_in_r²SCAN": [{"change": "¹⁵N in place of ¹⁴N at N#4", "wavenumber_cm⁻¹": 446, "shift_cm⁻¹": -6.5}]}], "light_atoms_in_r²SCAN": [{"atom": "Be#1", "neighbours_Å": {"N#2": 1.66, "N#3": 1.663, "N#4": 1.725, "Ga#5": 2.264, "Ga#6": 2.268, "Mn#7": 2.277, "Ga#8": 2.616}, "principal_axes": [{"axis": "-0.51 -0.86 0.00", "force_constant_eV/Å²": 19.4, "own_wavenumber_cm⁻¹": 765, "quartiles_cm⁻¹": [600, 860, 860]}, {"axis": "-0.86 0.51 0.00", "force_constant_eV/Å²": 15.2, "own_wavenumber_cm⁻¹": 677, "quartiles_cm⁻¹": [580, 700, 790]}, {"axis": "0.00 0.00 1.00", "force_constant_eV/Å²": 7.78, "own_wavenumber_cm⁻¹": 484, "quartiles_cm⁻¹": [480, 480, 530]}]}], "bonds_by_method_Å": {"mean from Be#1 to N#2, N#3 and N#4": {"r²SCAN": 1.683, "HSE06": 1.684, "PBEsol": 1.689, "RPBE": 1.686}}, "host_crystal": {"primitive_cell_Å": ["3.1839 0.0000 0.0000", "-1.5920 2.7574 0.0000", "0.0000 0.0000 5.1846"], "supercell_matrices": {"72 sites": [[-2, 1, 1], [2, -1, 1], [3, 3, 1]]}}, "run_times": ["r²SCAN relaxation, force constants and local modes, in VASP, in the small cell (73 atoms): 8,992 s on 16 vCPUs (AMD EPYC).", "HSE06 relaxation and displacements, in VASP, in the small cell (73 atoms): 9,382 s on 32 vCPUs (AMD EPYC).", "PBEsol relaxation and displacements, in VASP, in the small cell (73 atoms): 997 s on 16 vCPUs (AMD EPYC).", "RPBE relaxation and displacements, in VASP, in the small cell (73 atoms): 1,476 s on 16 vCPUs (AMD EPYC).", "r²SCAN single point at another spin, in VASP, in the small cell, 2 runs (73 atoms): 169 to 278 s each on 16 vCPUs (AMD EPYC, Intel Xeon)."]}